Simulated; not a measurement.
{"formula": "Pd7S4", "space_group": "P2_12_12", "property": "Bader charges", "method": {"name": "r²SCAN, with Bader's analysis of the density", "program": "our DFT code", "known_error": "In our tests on over 100 crystals, our DFT code's and VASP's mean charges of an element differed by 0.01 e in the median, and by about 0.3 e at most, in perchlorates, where our DFT code's match a calculation with all the electrons."}, "notes": ["Sites are numbered by element in the order of the structure's list, and are given only where an element's atoms differ by 0.05 e or more.", "A Bader charge is not an oxidation state: in a salt it's usually smaller, and in an alloy it also counts how the atoms share the space.", "Our own script averages the atoms' charges, and gives any maximum of the density on a bond between two like atoms of a non-metal or metalloid to those atoms.", "Electrons between the atoms, as in an electride, count as an atom's unless the density has a maximum there."], "values": {"mean_charges_e": {"Pd": 0.23, "S": -0.4}, "charges_of_unlike_sites_e": {"Pd1": 0.25, "Pd2": 0.26, "Pd3": 0.17, "Pd4": 0.25}, "mean_basin_volumes_Å3": {"Pd": 15.8, "S": 16.6}}, "structure": {"cell": {"a": 6.965, "b": 10.593, "c": 4.808}, "sites": [["Pd", "2a", 0, 0, 0.1749], ["Pd", "4c", 0.0808, 0.2209, 0.4985], ["Pd", "4c", 0.1235, 0.6312, 0.8406], ["Pd", "4c", 0.1909, 0.4124, 0.1582], ["S", "2a", 0, 0, 0.6735], ["S", "2b", 0, 0.5, 0.5025], ["S", "4c", 0.1788, 0.7773, 0.1832]], "relaxed_in": "r²SCAN", "starting_structure": "a guess, made by putting other elements into another crystal's structure, and relaxing or resizing it with learned potentials"}, "ground_state": {"method": "r²SCAN", "program": "our DFT code", "energy_above_hull_meV_per_atom": 27, "magnetic_order": "none"}, "run_times": {"this_property": ["Our DFT code, r²SCAN single point with Bader charges (22 atoms, 240 k-points): 46 s on 16 vCPUs (AMD EPYC)."]}}